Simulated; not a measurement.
{"property": "wetting of a surface by a metal: the energies of its first pseudomorphic layers", "metal": "Ir", "substrate": "Re(0001)", "series": ["Whole layers on Re(0001), by the metal", "Whole layers of Ir, by the substrate"], "slab": "The slab was cut from the bulk crystal, and its lowest 2 atoms are held. Its cell has 8 atoms.", "method": "Plane-wave PAW DFT, with a dipole correction, a 17×17 k-mesh and 0.15 eV of Gaussian smearing, from which the energies are extrapolated to none. r²SCAN+rVV10 (cutoff 570 eV) chose the structures. PBEsol (420 eV), rev-vdW-DF2 (420 eV) and RPBE (420 eV) relaxed those again wherever they give a value, with no wider search. Each of these has its own lattice constant, with r²SCAN+rVV10's c/a. In the DFT code each final energy had a search for lower electronic states with collinear spins, which doesn't try every magnetic order. There is no spin–orbit, zero-point or thermal term, and no vibrations were calculated. The free atom is in each method's lowest state, which needn't be the real atom's.", "search": "Each layer has one atom in the face's smallest cell. It was relaxed from each deep hollow of the best stack so far. Each method then relaxed the best again from a shifted start with no symmetry, while the other places may be saddles. The buried layer began as the first, with its atom and the substrate's top one swapped. The face's smallest cell allows nothing with a longer period, such as a slightly denser or looser layer, a dislocation, a ripple, or an alloy or antiferromagnetic order within a layer, any of which could lie lower. The clean face is unreconstructed too, which favours wetting where the real one reconstructs.", "definitions": "A layer's energy is the best stack's with it less the best without it, for each atom, over the unstrained bulk metal. If the first is negative, a whole layer is lower than large islands on this bare surface, so the metal wets it in equilibrium. If it's positive, this pseudomorphic layer alone doesn't wet.", "known_errors": "This method missed our own mark against measurements. In r²SCAN+rVV10 the first layer's sign gave the observed growth in 29 of 35 pairs, and wrongly said 'wets' in 1 and 'does not wet' in 5, while guessing that metals alone are wetted gets 29. Most of the latter misses are cobalt's. Real growth needn't be in equilibrium, and no nitride or carbide was among those pairs. On twelve of their own faces, metals' layers, which should be zero, were within 0.04 eV of it (about 1% of their cohesive energies). The smallest cell can hold a layer that isn't stable. Growing a stack layer by layer can miss a lower one. ", "layers'_energies_over_the_bulk_metal_eV": {"layer 1": {"r²SCAN+rVV10": -0.6, "PBEsol": -0.59, "rev-vdW-DF2": -0.59, "RPBE": -0.61}, "layer 2": {"r²SCAN+rVV10": 0.27, "PBEsol": 0.25, "rev-vdW-DF2": 0.24, "RPBE": 0.23}, "layer 3": {"r²SCAN+rVV10": -0.02, "PBEsol": -0.02, "rev-vdW-DF2": -0.02, "RPBE": -0.02}}, "agreement_on_the_sign": {"layer 1": "all 4 methods agree", "layer 2": "all 4 methods agree", "layer 3": "too close to tell, as a value is within 0.04 eV of zero"}, "first_layer's_change_of_the_surface_energy_J_per_m2": {"r²SCAN+rVV10": -1.47, "PBEsol": -1.45, "rev-vdW-DF2": -1.41, "RPBE": -1.45}, "first_layer's_binding_against_free_atoms_eV": {"r²SCAN+rVV10": 8.18, "PBEsol": 8.97, "rev-vdW-DF2": 8.29, "RPBE": 7.14}, "first_layer_buried_under_the_substrate's_top_layer_over_lying_on_it_eV": {"r²SCAN+rVV10": 0.39, "PBEsol": 0.38, "rev-vdW-DF2": 0.4, "RPBE": 0.43}, "free_atom's_unpaired_electrons": {"r²SCAN+rVV10": 3.0, "PBEsol": 3.0, "rev-vdW-DF2": 3.0, "RPBE": 3.0}, "bulk_metal_cohesive_energy_eV": {"r²SCAN+rVV10": 7.58, "PBEsol": 8.38, "rev-vdW-DF2": 7.71, "RPBE": 6.53}, "in_r²SCAN+rVV10": {"surface_cell_ang": [[2.752, 0.0], [1.376, 2.383]], "bulk_metal": "fcc, with a = 3.834 Å", "principal_strains_of_the_layers_percent": {"against its own fcc (111)": [1.5, 1.5]}, "clean_slab": {"work_function_eV": 5.07}, "with 1 layer": {"neighbours_beneath_from_the_first_layer_up": ["3 Re at 2.63 Å, and straight above Re at a depth of 4.30 Å"], "top_layer's_other_places_over_this_one_eV": {"3 Re at 2.64 Å": 0.22}, "bader_charges_from_the_first_layer_up_e": [-0.32], "Hirshfeld_moments_from_the_first_layer_up_muB": [0.0], "top_layer's_d_band_centre_within_-10_to_8_eV_of_the_Fermi_level_eV": -2.44, "work_function_eV": 4.96, "atoms_ang": ["Re 0.000 0.000 2.000", "Re 2.752 1.589 4.226", "Re 0.000 0.000 6.480", "Re 2.751 1.589 8.685", "Re 0.000 0.000 10.930", "Re 2.751 1.589 13.150", "Re 0.000 0.000 15.380", "Re 2.751 1.589 17.588", "Ir 4.127 2.383 19.678"]}, "with 2 layers": {"neighbours_beneath_from_the_first_layer_up": ["3 Re at 2.66 Å, and straight above Re at a depth of 4.36 Å", "3 Ir at 2.72 Å, and straight above Re at a depth of 4.34 Å"], "top_layer's_other_places_over_this_one_eV": {"3 Ir at 2.73 Å": 0.02}, "bader_charges_from_the_first_layer_up_e": [-0.17, -0.09], "Hirshfeld_moments_from_the_first_layer_up_muB": [0.12, 0.32], "top_layer's_d_band_centre_within_-10_to_8_eV_of_the_Fermi_level_eV": -2.1, "work_function_eV": 5.78, "atoms_ang": ["Re 0.000 0.000 2.000", "Re 2.752 1.589 4.226", "Re 0.000 -0.001 6.479", "Re 2.752 1.587 8.689", "Re 0.000 -0.002 10.928", "Re 2.752 1.586 13.163", "Re 0.000 -0.003 15.378", "Re 2.752 1.585 17.606", "Ir 4.127 2.380 19.737", "Ir 6.879 3.968 21.942"]}, "with 3 layers": {"neighbours_beneath_from_the_first_layer_up": ["3 Re at 2.67 Å, and straight above Re at a depth of 4.35 Å", "3 Ir at 2.74 Å, and straight above Re at a depth of 4.37 Å", "3 Ir at 2.66 Å"], "top_layer's_other_places_over_this_one_eV": {"3 Ir at 2.67 Å, and straight above Ir at a depth of 4.38 Å": 0.08}, "bader_charges_from_the_first_layer_up_e": [-0.24, 0.05, -0.06], "Hirshfeld_moments_from_the_first_layer_up_muB": [0.0, 0.0, 0.0], "top_layer's_d_band_centre_within_-10_to_8_eV_of_the_Fermi_level_eV": -2.24, "work_function_eV": 5.63, "atoms_ang": ["Re 0.000 0.000 2.000", "Re 2.752 1.589 4.226", "Re 0.000 -0.001 6.479", "Re 2.751 1.586 8.685", "Re -0.001 -0.004 10.929", "Re 2.751 1.584 13.153", "Re -0.001 -0.006 15.379", "Re 2.750 1.582 17.587", "Ir 4.126 2.376 19.731", "Ir 6.877 3.964 21.961", "Ir 9.629 5.552 24.098"]}, "with the buried layer": {"top_atoms_ang": ["Re 2.750 1.590 13.159", "Re -0.002 0.001 15.359", "Ir 2.749 1.590 17.566", "Re 4.125 2.384 19.691"]}}, "run_times": ["r²SCAN+rVV10 relaxation of a bulk metal in the DFT code, 2 runs (1 to 2 atoms): 12 to 15 s each on 8 vCPUs (AMD EPYC).", "r²SCAN+rVV10 relaxation of a clean slab (8 atoms): 96 s on 16 vCPUs (AMD EPYC).", "r²SCAN+rVV10 relaxation of whole layers, with the search for lower states, in the DFT code, 8 runs (9 to 11 atoms): 138 to 825 s each on 8 vCPUs (AMD EPYC).", "r²SCAN+rVV10 relaxation of whole layers from a shifted start, with no symmetry, in the DFT code, 4 runs (9 to 11 atoms): 69 to 160 s each on 8 vCPUs (AMD EPYC).", "PBEsol relaxation of a bulk metal in the DFT code, 2 runs (1 to 2 atoms): 8 to 9 s each on 8 vCPUs (AMD EPYC).", "PBEsol relaxation of a clean slab (8 atoms): 9 s on 16 vCPUs (AMD EPYC).", "PBEsol relaxation of whole layers, with the search for lower states, in the DFT code, 4 runs (9 to 11 atoms): 79 to 175 s each on 8 vCPUs (AMD EPYC).", "PBEsol relaxation of whole layers from a shifted start, with no symmetry, in the DFT code, 4 runs (9 to 11 atoms): 36 to 74 s each on 8 vCPUs (AMD EPYC).", "rev-vdW-DF2 relaxation of a bulk metal in the DFT code, 2 runs (1 to 2 atoms): 7 to 11 s each on 8 vCPUs (AMD EPYC).", "rev-vdW-DF2 relaxation of a clean slab (8 atoms): 9 s on 16 vCPUs (AMD EPYC).", "rev-vdW-DF2 relaxation of whole layers, with the search for lower states, in the DFT code, 4 runs (9 to 11 atoms): 52 to 128 s each on 8 vCPUs (AMD EPYC).", "rev-vdW-DF2 relaxation of whole layers from a shifted start, with no symmetry, in the DFT code, 4 runs (9 to 11 atoms): 46 to 86 s each on 8 vCPUs (AMD EPYC).", "RPBE relaxation of a bulk metal in the DFT code, 2 runs (1 to 2 atoms): 8 to 9 s each on 8 vCPUs (AMD EPYC).", "RPBE relaxation of a clean slab (8 atoms): 6 s on 16 vCPUs (AMD EPYC).", "RPBE relaxation of whole layers, with the search for lower states, in the DFT code, 4 runs (9 to 11 atoms): 79 to 208 s each on 8 vCPUs (AMD EPYC).", "RPBE relaxation of whole layers from a shifted start, with no symmetry, in the DFT code, 4 runs (9 to 11 atoms): 39 to 162 s each on 8 vCPUs (AMD EPYC).", "r²SCAN+rVV10 single point of a clean slab, with the search for lower states, in the DFT code (8 atoms): 136 s on 16 vCPUs (AMD EPYC).", "r²SCAN+rVV10 states of a free atom in the DFT code (1 atoms): 242 s on 8 vCPUs (AMD EPYC).", "PBEsol single point of a clean slab, with the search for lower states, in the DFT code (8 atoms): 35 s on 16 vCPUs (AMD EPYC).", "PBEsol states of a free atom in the DFT code (1 atoms): 30 s on 8 vCPUs (AMD EPYC).", "rev-vdW-DF2 single point of a clean slab, with the search for lower states, in the DFT code (8 atoms): 41 s on 16 vCPUs (AMD EPYC).", "rev-vdW-DF2 states of a free atom in the DFT code (1 atoms): 164 s on 8 vCPUs (AMD EPYC).", "RPBE single point of a clean slab, with the search for lower states, in the DFT code (8 atoms): 48 s on 16 vCPUs (AMD EPYC).", "RPBE states of a free atom in the DFT code (1 atoms): 49 s on 8 vCPUs (AMD EPYC)."]}